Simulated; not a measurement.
{"property": "nucleation of a metal on a surface: a small cluster, flat against heaped", "metal": "Ag", "atoms": 3, "substrate": "hydroxylated monoclinic HfO₂(-111), with 2.3 terminal OH and 2.3 bridging OH per nm²", "series": ["Ag clusters on hydroxylated monoclinic HfO₂(-111), with 2.3 terminal OH and 2.3 bridging OH per nm², by the number of atoms", "Clusters of 3 atoms on hydroxylated monoclinic HfO₂(-111), with 2.3 terminal OH and 2.3 bridging OH per nm², by the metal", "Clusters of 3 Ag atoms, by the substrate"], "slab": "The slab was cut from the bulk crystal, with 3 trilayers, of which the lowest is held. Water was split on it, at places that were sought with the learned potential PET-MAD and ranked in r²SCAN+rVV10. Its back has the same ending, which is held too. Its cell has 126 atoms. A terminal OH can lean over to bridge two Hf at almost no change of energy, so an adsorbate can move it. On the like face of ZrO₂ every OH is bridging.", "method": "Plane-wave PAW DFT, with a dipole correction, a 2×2 k-mesh and 0.03 eV of Gaussian smearing, from which the energies are extrapolated to none. r²SCAN+rVV10 (cutoff 570 eV) chose the structures. PBEsol (510 eV) and rev-vdW-DF2 (510 eV) relaxed those again wherever they give a value, with no wider search. All are on r²SCAN+rVV10's lattice. In the DFT code each final energy had a search for lower electronic states with collinear spins, which doesn't try every magnetic order. There is no spin–orbit, zero-point or thermal term, and no vibrations were calculated. The free atom is in each method's lowest state, which needn't be the real atom's.", "search": "The learned potentials PET-MAD-S v1.6.0 and PET-OMat-S v1.0.0 (with D3) and a third one relaxed 370 random, grown and altered starts, and any that split or came within 4.3 Å of its periodic image was dropped. r²SCAN+rVV10 at 450 eV on a 1×1 k-mesh shifted off Γ began to relax 19 of their low structures, and went on with 9, of which 5 had the full settings. A potential also chose some of the relaxations' steps, but every structure here ends on DFT's own forces (at most 0.06 eV/Å, or 0.08 in the other relaxed methods).", "definitions": "A cluster is heaped if an atom sits on top of others, or stands over 1.2 Å above one and clearly further from the slab, so an upright one counts. Any other is called flat, and can be tilted, puckered or even three-dimensional. Either may be a saddle. One under which a bond of the slab has parted counts apart, as reacted. Reactions, alloying and defects weren't searched for. But for their difference, the energies are of the lower of flat and heaped, and a positive binding is a gain.", "known_errors": "This method missed our own marks against measurements. In r²SCAN+rVV10, dimers' binding on metals had a median error of 47% (0.09 eV; always guessing the measured median gives 34%), too strong in 6 of 14, with the right sign in 10 of 11 changes over 0.1 eV. Lone atoms' binding, nearly all on metals, had a median error of 26% (0.53 eV; always guessing the measured median gives 15%), too strong in 21 of 26, with the right sign in 48 of 62 changes over 0.1 eV. Whether the flat cluster of six is the lower gave the observed wetting in 50 of 59 pairs, and wrongly said 'wets' in 9 and 'does not wet' in 0, while guessing that metals alone are wetted gets 50. No nitride, silica or passivated face was among these. A search of twice the effort from another seed, on 25 random pairs of this sort, ended over 0.1 eV lower for 8 of 129 structures and as much higher for 1 (by at most 1.2 eV, or 11% of that one's binding against free atoms). It found 6 forms that the first hadn't, and missed 3. With a denser mesh (and a metal one layer thicker) or a wider sheet, the binding per atom of 12 clusters of four against free atoms moved by at most 0.09 eV (2%). Heaped less flat moved by at most 0.11 eV (10% of its mean size), but for one case whose new search missed the lowest heap, by 2.0 eV.", "energies_eV": {"heaped less flat, for the whole cluster (positive if flat is lower)": {"r²SCAN+rVV10": 0.33, "PBEsol": 0.17, "rev-vdW-DF2": 0.2}, "binding per atom, against lone adatoms": {"r²SCAN+rVV10": 0.88, "PBEsol": 0.96, "rev-vdW-DF2": 0.84}, "binding of the last atom, against a lone adatom": {"r²SCAN+rVV10": 0.81, "PBEsol": 0.86, "rev-vdW-DF2": 0.72}, "energy per atom over the bulk metal": {"r²SCAN+rVV10": 1.42, "PBEsol": 1.48, "rev-vdW-DF2": 1.31}, "binding per atom, against free atoms": {"r²SCAN+rVV10": 1.75, "PBEsol": 1.61, "rev-vdW-DF2": 1.46}}, "agreement_on_the_sign": {"heaped less flat, for the whole cluster (positive if flat is lower)": "all 3 methods agree", "binding per atom, against lone adatoms": "all 3 methods agree"}, "reacted_over_the_lowest_intact_in_r²SCAN+rVV10_eV": 0.02, "structures_in_r²SCAN+rVV10": {"surface_cell_ang": [[11.87, 0.0], [-4.94, 11.03]], "flat": {"shape": "planar", "raised_atoms": 0, "distances_between_neighbours_ang": [2.58, 2.67, 2.85], "each_atom's_nearest_in_the_slab_ang": ["O 2.58", "O 2.23", "O 2.28"], "heights_over_the_clean_slab's_highest_atom_but_H_ang": [1.18, 1.01, 1.01], "largest_move_of_a_slab_atom_but_H_ang": 0.27, "bader_charge_e": 0.13, "atoms'_Hirshfeld_moments_muB": [0.4, 0.1, 0.1], "moment_of_the_cell_muB": 1.0, "highest_filled_and_lowest_empty_level_on_the_mesh_from_the_vacuum_eV": [-3.92, -3.01], "binding_within_the_cluster_lifted_off_and_frozen_eV": 2.88, "binding_of_that_frozen_cluster_to_the_slab_eV": 2.39, "distance_to_its_periodic_image_ang": 9.5, "atoms_from_its_middle_ang": ["Ag -0.71 -1.46 0.11", "Ag 1.47 0.08 -0.06", "Ag -0.76 1.38 -0.06"], "nearest_slab_atoms_ang": ["O 3.20 -0.97 -0.98", "O -2.37 2.72 -0.96", "O -1.02 -0.80 -2.36", "O -0.19 2.81 -2.45", "H -3.28 0.90 -1.29", "H 4.06 -1.00 -0.55", "H -3.15 2.98 -0.46", "Hf 0.25 0.76 -2.92", "O 1.38 -1.07 -2.94", "Hf 0.08 -2.66 -2.66", "O 2.28 1.32 -2.83", "H 2.32 -2.80 -1.19"]}, "heaped": {"shape": "planar", "raised_atoms": 1, "distances_between_neighbours_ang": [2.58, 2.68, 2.69], "each_atom's_nearest_in_the_slab_ang": ["O 2.27", "O 4.57", "O 2.27"], "heights_over_the_clean_slab's_highest_atom_but_H_ang": [0.97, 3.15, 1.02], "largest_move_of_a_slab_atom_but_H_ang": 0.41, "bader_charge_e": 0.07, "atoms'_Hirshfeld_moments_muB": [-0.1, -0.5, -0.1], "moment_of_the_cell_muB": -1.0, "highest_filled_and_lowest_empty_level_on_the_mesh_from_the_vacuum_eV": [-3.68, -2.88], "binding_within_the_cluster_lifted_off_and_frozen_eV": 2.86, "binding_of_that_frozen_cluster_to_the_slab_eV": 2.07, "distance_to_its_periodic_image_ang": 9.9, "atoms_from_its_middle_ang": ["Ag 0.81 -1.04 -0.74", "Ag 0.41 0.49 1.43", "Ag -1.22 0.55 -0.69"], "nearest_slab_atoms_ang": ["O 2.43 -2.33 -1.67", "O -3.01 1.60 -1.62", "O -0.87 1.54 -3.15", "H 3.27 -2.36 -1.19", "H -3.78 1.85 -1.09", "Hf -0.45 -0.54 -3.51", "O 1.59 0.04 -3.52", "H -3.96 -0.43 -1.87", "O 0.68 -2.36 -3.64", "H 1.61 -4.01 -1.91"]}, "reacted": {"shape": "planar", "distances_between_neighbours_ang": [2.63, 2.64, 2.75], "each_atom's_nearest_in_the_slab_ang": ["O 2.26", "O 2.35", "O 2.48, H 2.68, O 2.74"], "heights_over_the_clean_slab's_highest_atom_but_H_ang": [1.2, 0.77, 0.72], "slab_bonds_parted": {"Hf–O": 1}, "largest_move_of_a_slab_atom_but_H_ang": 3.59, "bader_charge_e": 0.2, "atoms'_Hirshfeld_moments_muB": [-0.1, -0.1, -0.3], "moment_of_the_cell_muB": -1.0, "highest_filled_and_lowest_empty_level_on_the_mesh_from_the_vacuum_eV": [-3.3, -2.5], "distance_to_its_periodic_image_ang": 9.2, "atoms_from_its_middle_ang": ["Ag -0.37 -1.42 0.30", "Ag 1.52 0.37 -0.12", "Ag -1.15 1.05 -0.18"], "nearest_slab_atoms_ang": ["O -0.53 -3.57 -0.37", "O 3.49 -0.58 -0.98", "O -1.16 3.34 -1.14", "O -1.11 -1.80 -2.18", "H -3.34 -0.24 -1.01", "O -0.18 1.76 -2.64", "O 2.26 2.70 -1.47", "H -0.32 -4.34 0.17", "H 4.09 -1.02 -0.37", "O 2.14 0.35 -3.04", "Hf 0.15 -0.24 -2.79", "H -1.58 4.07 -0.69", "Hf -2.26 2.24 -2.83", "H 2.78 3.21 -0.84", "O 1.36 -2.06 -2.55"]}}, "lone_adatom": {"binding_against_the_free_atom_eV": {"r²SCAN+rVV10": 0.87, "PBEsol": 0.65, "rev-vdW-DF2": 0.62}, "in_r²SCAN+rVV10": {"each_atom's_nearest_in_the_slab_ang": ["O 2.34"], "heights_over_the_clean_slab's_highest_atom_but_H_ang": [0.89], "largest_move_of_a_slab_atom_but_H_ang": 0.14, "bader_charge_e": 0.05, "atoms'_Hirshfeld_moments_muB": [0.7], "moment_of_the_cell_muB": 1.0, "highest_filled_and_lowest_empty_level_on_the_mesh_from_the_vacuum_eV": [-4.43, -3.23]}}, "free_atom's_unpaired_electrons": {"r²SCAN+rVV10": 1.0, "PBEsol": 1.0, "rev-vdW-DF2": 1.0, "HSE06+D3(BJ)": 1.0}, "bulk_metal_cohesive_energy_eV": {"r²SCAN+rVV10": 3.17, "PBEsol": 3.09, "rev-vdW-DF2": 2.77}, "clean_slab_in_r²SCAN+rVV10": {"band_edges_from_the_vacuum_on_a_2x2_mesh_through_Gamma_eV": [-7.01, -2.15]}, "other_runs": "Those of the lone adatom, the clean slab and the other references are in this pair's record of two atoms, and each smaller cluster's in its own.", "run_times": ["relaxations with a learned potential, and not DFT, 4 runs (129 atoms): 1 to 19 s each on one shared H100.", "search for a cluster's structures on the learned potential PET-MAD-S v1.6.0 (129 atoms): 1,158 s on 8 vCPUs (AMD EPYC).", "search for a cluster's structures on the learned potential PET-OMat-S v1.0.0 (129 atoms): 896 s on 8 vCPUs (AMD EPYC).", "r²SCAN+rVV10 points of a first look at a cluster, in the DFT code, 12 runs (129 atoms): 201 to 295 s each on 8 vCPUs (AMD EPYC, AMD EPYC 9755).", "r²SCAN+rVV10 points of a first look at a cluster (first steps chosen on PET-MAD-S v1.6.0, corrected to them), in the DFT code, 4 runs (129 atoms): 345 to 436 s each on 8 vCPUs (AMD EPYC, AMD EPYC 9755).", "r²SCAN+rVV10 points of a first look at a cluster (first steps chosen on PET-OMat-S v1.0.0, corrected to them), in the DFT code, 3 runs (129 atoms): 295 to 384 s each on 8 vCPUs (AMD EPYC, AMD EPYC 9755).", "r²SCAN+rVV10 points that relax a cluster, in the DFT code, 3 runs (129 atoms): 108 to 205 s each on 8 vCPUs (AMD EPYC).", "r²SCAN+rVV10 points that relax a cluster (first steps chosen on PET-MAD-S v1.6.0, corrected to them), in the DFT code, 3 runs (129 atoms): 212 to 779 s each on 8 vCPUs (AMD EPYC).", "r²SCAN+rVV10 points that relax a cluster (first steps chosen on PET-OMat-S v1.0.0, corrected to them), in the DFT code, 3 runs (129 atoms): 292 to 835 s each on 8 vCPUs (AMD EPYC, Intel Xeon).", "r²SCAN+rVV10 points that relax a cluster, with the search for lower states, in the DFT code, 2 runs (129 atoms): 835 to 854 s each on 16 vCPUs (AMD EPYC).", "r²SCAN+rVV10 points that relax a cluster, with the search for lower states (first steps chosen on PET-MAD-S v1.6.0, corrected to them), in the DFT code, 2 runs (129 atoms): 1,600 to 2,356 s each on 16 vCPUs (AMD EPYC, Intel Xeon).", "r²SCAN+rVV10 points that relax a cluster, with the search for lower states (first steps chosen on PET-OMat-S v1.0.0, corrected to them), in the DFT code (129 atoms): 679 s on 16 vCPUs (AMD EPYC).", "PBEsol points that relax a cluster, with the search for lower states, in the DFT code (129 atoms): 555 s on 16 vCPUs (AMD EPYC).", "rev-vdW-DF2 points that relax a cluster, with the search for lower states, in the DFT code (129 atoms): 2,356 s on 16 vCPUs (Intel Xeon).", "r²SCAN+rVV10 single points of a cluster lifted off its slab, with the search for lower states, in the DFT code, 2 runs (3 atoms): 74 to 78 s each on 8 vCPUs (AMD EPYC 9755).", "PBEsol points that relax a cluster, with the search for lower states (first steps chosen on PET-OMat-S v1.0.0, corrected to them), in the DFT code (129 atoms): 632 s on 16 vCPUs (AMD EPYC).", "rev-vdW-DF2 points that relax a cluster, with the search for lower states (first steps chosen on PET-OMat-S v1.0.0, corrected to them), in the DFT code (129 atoms): 392 s on 16 vCPUs (AMD EPYC)."]}